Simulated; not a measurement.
{"formula": "KInH", "space_group": "R-3m", "property": "orbital make-up of the electronic states", "method": {"name": "r²SCAN+rVV10, with Löwdin's projections of the states", "program": "our DFT code", "known_error": "In our tests on 61 crystals, our DFT code and VASP agreed within 0.05 eV on a centre and 1 point on a share nine times in ten, but another choice of orbitals often changes a share by 10 to 60% of itself, and typically moves a centre by 0.1 eV, or by 0.3 for an early metal's d and 0.7 for a metal's p."}, "notes": ["Our DFT code projects the states on free atoms' orbitals, made orthogonal by Löwdin's method, and our own script averages over energy, so counts and shares are approximate.", "A shell's centre is the mean energy of the middle 80% of its filled states, over all its element's atoms, and its marks are the means around their 10% and 90% points. Its count includes its share of the bonds, so a formally empty shell has one too.", "Energies are from the Fermi level, and states are counted down to −12 eV, or −17 for K 3p, In 5s and In 5p. A shell may have gaps between its marks, so its centre is a mean and needn't be a level. Weight in a distant band can pull a mark far out, and the centre too.", "Densities of states are of both spins, and are converged to about 5%, except beside narrow peaks and in dips. Those at the Fermi level are averaged over about 0.1 eV, so beside a steep edge they take in its tail.", "The empty d shell of K isn't projected on, though those of Ca, Sr and Ba are. So the other atoms' figures take in part of that weight, and can read up to about a fifth higher than they would beside one of those three.", "The rest of the states lies in shells that aren't named, such as most elements' outer s, or in no orbital, as between the atoms. Most metals' empty p shells aren't projected on, so their neighbours' counts and shares take in part of that weight.", "These states are calculated without spin–orbit coupling, which would split In 5p."], "caution": "The crystal's structure or ground state is in some doubt; see the notes after the results.", "structure": {"cell": {"a": 5.085, "c": 20.745}, "sites": [["K", "6c", 0, 0, 0.1002], ["In", "6c", 0, 0, 0.3234], ["H", "6c", 0, 0, 0.231]], "relaxed_in": "r²SCAN+rVV10", "starting_structure": "a guess, made by putting other elements into another crystal's structure, and relaxing or resizing it with learned potentials"}, "values": {"filled_shells": {"K 3p": {"electrons_per_atom": 6.0, "centre_eV": -15.67, "lower_mark_eV": -15.7, "upper_mark_eV": -15.6}, "In 5s": {"electrons_per_atom": 1.2, "centre_eV": -5.89, "lower_mark_eV": -7.8, "upper_mark_eV": -2.6}, "In 5p": {"electrons_per_atom": 2.3, "centre_eV": -2.64, "lower_mark_eV": -6.4, "upper_mark_eV": -0.7}, "H 1s": {"electrons_per_atom": 1.3, "centre_eV": -4.35, "lower_mark_eV": -6.9, "upper_mark_eV": -2.9}}, "states_at_the_fermi_level_per_eV_per_atom": 0.013, "mean_states_per_eV_per_atom_in_ranges_from_the_fermi_level": {"−1.5 to 0 eV": 0.17, "−0.3 to 0 eV": 0.074, "0 to 0.3 eV": 0.004, "0 to 1.5 eV": 0.25}, "shares_at_the_fermi_level_percent": {"In 5p": 94, "In 5s": 2, "the rest": 4}, "states_at_the_fermi_level_per_eV_per_atom_of_its_element": {"In 5s": 0.001, "In 5p": 0.035, "H 1s": 0.0}}, "ground_state": {"method": "r²SCAN+rVV10", "program": "our DFT code", "energy_above_hull_meV_per_atom": 0, "magnetic_order": "none"}, "notes_on_the_results": {"notes": ["Within 1.5 eV of the Fermi level the density of states, per eV and atom and averaged over about 0.1 eV, is highest (0.55) at +1.20 eV. Within 1.5 eV of the Fermi level it is lowest (0.004) at +0.15 eV.", "The remaining notes are on the crystal's structure and ground state.", "The ground state's bands, in r²SCAN+rVV10, touch or overlap only slightly, and that functional can close a real gap."]}, "run_times": {"this_property": ["Our DFT code, r²SCAN+rVV10 single point with density of states (6 atoms, 8×8×8 k-mesh, 15×15×15 k-mesh for the density of states): 14 s on 16 vCPUs (Intel Xeon)."]}}